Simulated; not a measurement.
{"series": "Adsorption of RuCp2 on GaN(0001)", "what_changes": "how the surface is ended", "about": "These values are gathered from the members' own records, and the series may have further members that aren't given here. A pair of members is compared in the methods that have both. The methods disagree on it if two put it in opposite orders, each by more than any stated margin, and it's otherwise too close to tell if one is within that margin. Signs are counted likewise. A percentage is null where the mean size is within the margin. Agreement between methods doesn't show that they're right.", "quantities": [{"quantity": "adsorption energy, in eV", "methods_and_checks": ["Plane-wave PAW DFT, with one adsorbate in a periodic slab's cell. A learned potential proposed the poses, r²SCAN+rVV10 relaxed the best, and the other functionals took its lowest structure, which they relaxed again on metals and left as it was elsewhere, so another form may be lower in them. Each value is for the lowest structure found in which the adsorbate stays whole, counted from the clean slab and the free adsorbate, and is negative for binding. A member that reacted in every start, or in effect in its lowest structure, is missing. Reactions weren't searched for and no barrier was calculated, so a member with no remark on a lower product may be only metastable too. Members can also differ in their cell, as each one's coverage shows, and unlike surfaces in their slab's thickness and in how fully they're ended."], "members": [{"member": "GaN(0001), with three Cl for every four top Ga atoms", "note": "1.0 per nm²; no bond to the surface; its class is unchecked against measurements; its own record has a doubt", "r²SCAN+rVV10": -0.47, "rev-vdW-DF2": -0.42, "RPBE-D3": -0.45, "HSE06-D3": -0.55}, {"member": "GaN(0001), with three F for every four top Ga atoms", "note": "1.0 per nm²; C bonded to the surface's Ga at 2.03 Å, with 5 Ga–F bonds of the slab opened; its class is unchecked against measurements", "r²SCAN+rVV10": -1.59, "rev-vdW-DF2": -1.3, "RPBE-D3": -1.49, "HSE06-D3": -1.72, "ωB97M-V": -1.43}, {"member": "GaN(0001), with H on three in four of the top Ga atoms", "note": "1.0 per nm²; C bonded to the surface's Ga at 2.31 Å; its class is unchecked against measurements", "r²SCAN+rVV10": -0.91, "rev-vdW-DF2": -0.71, "RPBE-D3": -0.7, "HSE06-D3": -0.99, "ωB97M-V": -0.92}, {"member": "GaN(0001), with NH₂ on three in four of the top Ga atoms and NH₃ on the rest", "note": "1.0 per nm²; no bond to the surface; its class is unchecked against measurements", "r²SCAN+rVV10": -0.54, "rev-vdW-DF2": -0.43, "RPBE-D3": -0.52, "HSE06-D3": -0.57, "ωB97M-V": -0.59}, {"member": "GaN(0001), with OH on three in four of the top Ga atoms and H₂O on the rest", "note": "1.0 per nm²; no bond to the surface; counted from a metastable form of the clean slab; its class is unchecked against measurements", "r²SCAN+rVV10": -0.58, "rev-vdW-DF2": -0.46, "RPBE-D3": -0.54, "HSE06-D3": -0.61, "ωB97M-V": -0.61}], "agreement": {"margin": 0.05, "all methods": {"on_each_member's_sign": {"agree": 5, "disagree": 0}, "on_each_pair's_order": {"agree": 7, "disagree": 0, "too_close_to_tell": 3}}, "rev-vdW-DF2 against r²SCAN+rVV10": {"on_each_member's_sign": {"agree": 5, "disagree": 0}, "on_each_pair's_order": {"agree": 7, "disagree": 0, "too_close_to_tell": 3}, "mean_difference": 0.154, "mean_absolute_difference_as_percent_of_the_mean_size": 18.8, "mean_absolute_difference_in_changes_between_members_as_percent_of_their_mean_size": 21.8}, "RPBE-D3 against r²SCAN+rVV10": {"on_each_member's_sign": {"agree": 5, "disagree": 0}, "on_each_pair's_order": {"agree": 9, "disagree": 0, "too_close_to_tell": 1}, "mean_difference": 0.078, "mean_absolute_difference_as_percent_of_the_mean_size": 9.5, "mean_absolute_difference_in_changes_between_members_as_percent_of_their_mean_size": 17.6}, "HSE06-D3 against r²SCAN+rVV10": {"on_each_member's_sign": {"agree": 5, "disagree": 0}, "on_each_pair's_order": {"agree": 8, "disagree": 0, "too_close_to_tell": 2}, "mean_difference": -0.07, "mean_absolute_difference_as_percent_of_the_mean_size": 8.6, "mean_absolute_difference_in_changes_between_members_as_percent_of_their_mean_size": 9.6}, "ωB97M-V against r²SCAN+rVV10": {"on_each_member's_sign": {"agree": 4, "disagree": 0}, "on_each_pair's_order": {"agree": 5, "disagree": 0, "too_close_to_tell": 1}, "mean_difference": 0.0175, "mean_absolute_difference_as_percent_of_the_mean_size": 6.9, "mean_absolute_difference_in_changes_between_members_as_percent_of_their_mean_size": 18.7}}}]}